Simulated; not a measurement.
{"title": "Diffusion of In through hexagonal VN, as an interstitial", "series": ["Guests in hexagonal VN, between the sites", "In in conducting nitrides, between the sites"], "method": "Plane-wave PAW DFT in our DFT code, in a neutral periodic cell of the ideal crystal, of fixed size, at 0 K, with no zero-point energy or spin–orbit coupling. The learned potential PET-OMat-S 1.0 proposed starting structures, and gives none of the values. r²SCAN relaxed them with quicker settings: a 2×2×2 k-mesh, a smearing of 0.2 eV, coarser grids, larger cores for a host's late metals, and plane waves that fade out around 390 eV. r²SCAN's energies are single points at those structures, on a 6×6×6 mesh (interpolated from a coarser one) with that cutoff at 510 eV and a search for lower electronic and magnetic states, and are extrapolated from a smearing of 0.1 eV to none. PBEsol, RPBE and optB86b-vdW gave single points on the coarse mesh, with spin only where r²SCAN has moments and with those structures stretched to each one's own lattice, and take r²SCAN's correction for the mesh.", "search": "The potential found 26 forms and tried 137 paths between them. r²SCAN then made 31 relaxations, screened the saddles that could matter by single points, and made 26 climbing-image elastic bands, from bent starts. No saddle's vibrations were calculated. The search lets the guest push out a host atom that stays near, but adds no other defect to the ideal crystal. This is diffusion through the perfect lattice, while in a real film grain boundaries are often much faster.", "definitions": "The migration barrier is the highest saddle of the lowest path found on which the guest can travel without end, over the defect's lowest form. The highest saddle over the guest's own element is the solution energy plus the barrier. The guest comes from body-centred tetragonal In. A relaxation volume is by how much the defect would swell the crystal at a fixed shape (which the bulk modulus also assumes), and directions are on the conventional cell's three axes.", "known_errors": "Interstitials' barriers in compounds haven't been checked against measurements. In tests, a final mesh 1.6 times as dense moved 9 barriers by 0.01 eV on average (0.4% of their size, and 0.03 eV at most), and 21 vacancies' formation energies by 0.03 eV on average (1.4% of their size, and 0.13 eV at most). Cells of twice the size moved 14 barriers by 0.09 eV on average (3.0% of their size, and 0.39 eV at most), and 12 vacancies' formation energies by 0.07 eV on average (2.3% of their size, and 0.29 eV at most). VASP in our DFT code's place moved 7 barriers by 0.01 eV on average (0.3% of their size, and 0.02 eV at most), and 4 vacancies' formation energies by 0.01 eV on average (0.3% of their size, and 0.02 eV at most). The search can miss a lower path or form. Of 53 routes that a test searched again, twice as hard and with other potentials, 4 ended with a saddle or a resting form over 0.1 eV lower, and 2 with one that much higher, by up to 23% of the barrier. ", "host": {"name": "hexagonal VN", "structure": "WC type", "space_group": "P-6m2 (187)", "r²SCAN lattice constants, Å": [2.728, 2.728, 2.633], "r²SCAN bulk modulus, GPa": 359, "supercell": "128 sites, at least 10.53 Å from their images", "formation energy, eV per atom": {"r²SCAN": -1.35, "PBEsol": -1.38, "RPBE": -0.97, "optB86b-vdW": -1.37}, "r²SCAN mean Bader charges, e": {"V": 1.49, "N": -1.49}, "r²SCAN chemical potentials, in eV from the pure elements'": {"V-rich": {"V": 0.0, "N": -2.71}, "N-rich": {"V": -2.71, "N": 0.0}}}, "values": {"migration barrier, eV": {"r²SCAN": 1.98, "PBEsol": 2.01, "RPBE": 1.86, "optB86b-vdW": 1.94}, "solution energy, eV": {"r²SCAN": 15.66, "PBEsol": 15.82, "RPBE": 15.09, "optB86b-vdW": 15.46}, "highest saddle over the guest's own element, eV": {"r²SCAN": 17.64, "PBEsol": 17.83, "RPBE": 16.95, "optB86b-vdW": 17.41}, "directions": "That barrier is for travel within the (0 0 1) plane or any equivalent.", "migration barrier in all three dimensions, eV": {"r²SCAN": 2.87, "PBEsol": 2.68, "RPBE": 2.4, "optB86b-vdW": 2.7}, "agreement": "r²SCAN, PBEsol, RPBE and optB86b-vdW put the migration barrier from 1.86 to 2.01 eV, a spread of 8% of r²SCAN's value."}, "rates": {"about": "Each is log₁₀ of a rate in s⁻¹, as ν exp(−E/kT) with that functional's energy. ν is 2.7 THz, the frequency in a sine-shaped well of the limiting hop's r²SCAN height, length and mass. That leaves out the entropy and the number of equivalent hops, which can add two or more decades, and an error of 0.1 eV is 0.75 decades at 400 °C.", "one interstitial's passages over the highest saddle": {"100 °C": {"r²SCAN": -14.4, "PBEsol": -14.7, "RPBE": -12.6, "optB86b-vdW": -13.8}, "400 °C": {"r²SCAN": -2.4, "PBEsol": -2.6, "RPBE": -1.5, "optB86b-vdW": -2.1}, "800 °C": {"r²SCAN": 3.1, "PBEsol": 3.0, "RPBE": 3.7, "optB86b-vdW": 3.3}}}, "the lowest form, in r²SCAN": {"form": "The guest is on a site of V, 0.08 Å from its centre. An atom of V (2.5 Å from the guest) lies off the sites, 1.74 Å from an atom of N.", "guest's nearest atoms' distances, Å": {"N": [2.17, 2.17, 2.18, 2.18, 2.27, 2.28], "V": [2.5, 2.68, 2.7, 2.7, 2.76, 2.8, 2.8]}, "guest's Bader charge, e": 1.4, "guest's Bader volume, Å³": 10.8, "guest's moment, μB": 0.02, "relaxation volume, Å³": 27.1, "atoms around the guest (x y z from it, Å)": "N -1.37 -0.89 1.43; N 0.08 1.63 1.43; N 0.06 1.65 -1.42; N -1.40 -0.88 -1.42; N 1.48 -0.85 1.49; N 1.26 -0.73 -1.75; V 2.15 -1.24 -0.34; V 0.08 -0.04 2.68; V -1.31 2.36 0.01; V -2.70 -0.04 0.01; V -0.03 0.02 -2.76; V -1.36 -2.45 0.01; V 1.44 2.40 0.01; V 3.24 0.29 0.16; V 1.37 -2.95 0.16; N -2.66 1.54 -1.30; N -2.65 1.53 1.33; N 2.81 1.61 -1.32; N 0.01 -3.23 -1.32"}, "the highest saddle, in r²SCAN": {"on a hop in which": "the guest moves 1.82 Å, an atom of V moves 1.67 Å, an atom of V moves 1.67 Å, an atom of V moves 1.17 Å and an atom of V moves 1.17 Å", "guest's nearest atoms' distances, Å": {"N": [1.94, 2.05, 2.35, 2.35, 2.5, 2.5], "V": [2.23, 2.23, 2.37]}, "guest's Bader charge, e": 1.13, "guest's Bader volume, Å³": 10.5, "guest's moment, μB": 0.0, "relaxation volume, Å³": 28.5, "atoms around the guest (x y z from it, Å)": "N 0.00 -1.21 1.51; N 0.00 -1.13 -1.71; V 2.20 0.03 -0.32; V -2.20 0.03 -0.32; N 1.42 1.44 1.20; N -1.42 1.44 1.20; V 0.00 2.36 -0.16; N 1.38 1.43 -1.52; N -1.38 1.43 -1.52; V 0.00 -2.63 -0.14; V 1.39 -0.22 2.51; V -1.39 -0.22 2.51; V 1.37 -0.23 -2.81; V -1.37 -0.23 -2.81; N 2.79 -1.00 1.22; N -2.80 -1.00 1.22; V 0.00 2.17 2.49; N 2.78 -1.12 -1.63; N -2.78 -1.12 -1.63"}, "path": {"about": "Energies here are r²SCAN's with the quicker settings, over form A, which is the lowest with the final ones. These hops can be repeated without end, and each round advances the guest by 2.36 Å along [1 2 0] on average.", "forms": {"A": {"energy, eV": 0.0, "form": "The guest is on a site of V, 0.08 Å from its centre. An atom of V (2.5 Å from the guest) lies off the sites, 1.74 Å from an atom of N."}, "B": {"energy, eV": 0.75, "form": "The guest is on a site of V, 0.47 Å from its centre. Empty or shared site: V (3.2 Å from the guest). An atom of V (2.3 Å from the guest) lies off the sites, 1.8 Å from an atom of N. An atom of V (4.1 Å from the guest) lies off the sites, 1.84 Å from an atom of V."}, "C": {"energy, eV": 0.3, "form": "The guest is on a site of V, 0.38 Å from its centre. An atom of V (2.3 Å from the guest) lies off the sites, 1.69 Å from an atom of N."}}, "hops": [{"from": "A", "to": "B", "in which": "an atom of V moves 1.33 Å", "top, eV": 1.31}, {"from": "B", "to": "B", "in which": "the guest moves 1.82 Å, an atom of V moves 1.67 Å, an atom of V moves 1.67 Å, an atom of V moves 1.17 Å and an atom of V moves 1.17 Å", "top, eV": 1.97}, {"from": "B", "to": "C", "in which": "an atom of V moves 1.43 Å", "top, eV": 1.15}, {"from": "C", "to": "C", "in which": "an atom of V moves 0.53 Å", "top, eV": 0.38}, {"from": "C", "to": "B", "in which": "an atom of V moves 1.43 Å", "top, eV": 1.15}, {"from": "B", "to": "A", "in which": "an atom of V moves 1.33 Å", "top, eV": 1.31}]}, "run_times": ["r²SCAN relaxation of the perfect supercell, in our DFT code (128 atoms): 50 s on 16 vCPUs (AMD EPYC).", "r²SCAN single points at the full cutoff, on the fine mesh with a search for lower electronic states, and on the coarse mesh, in our DFT code (128 atoms): 379 s on 32 vCPUs (AMD EPYC).", "single points in PBEsol, RPBE, optB86b-vdW, in our DFT code (128 atoms): 97 s on 8 vCPUs (AMD EPYC).", "relaxations of a reference crystal or molecule in each functional, in our DFT code, 8 runs (1 to 2 atoms): 8 to 26 s each on 8 vCPUs (AMD EPYC).", "a search for forms and paths with the learned potential PET-OMat-S 1.0, which only proposes structures (129 atoms): 3,534 s on 8 vCPUs (Intel Xeon).", "a stretch of the search for the lowest path, which is many r²SCAN relaxations and elastic bands, in our DFT code (129 atoms): 773 s on one H100.", "r²SCAN single points at the full cutoff, on the fine mesh with a search for lower electronic states, and on the coarse mesh, in our DFT code, 3 runs (129 atoms): 40 to 57 s each on one H100.", "single points in PBEsol, RPBE, optB86b-vdW, in our DFT code (129 atoms): 37 s on one H100."]}